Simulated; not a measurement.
{"formula": "MgHgSe2", "space_group": "P-4m2", "property": "effective masses", "method": {"name": "r²SCAN+rVV10 without spin–orbit coupling or phonons, as the bare bands' conductivity masses, averaged over each edge's carriers at 300 K", "program": "The DFT code and BoltzTraP2 26.3.1", "known_error": "In our tests against HSE06 with spin–orbit coupling, r²SCAN's mean masses were 8% off for the electrons of 12 semiconductors and 13% off for the holes of nine, which were mostly too light."}, "notes": ["A carrier's mass is the harmonic mean over directions.", "The distance to the next band is the least at one k-point, among the states within 0.1 eV of the edge.", "Spin–orbit coupling on its heavy atoms can change the masses markedly.", "Spin–orbit coupling splits a degenerate valence top, and can make the holes' density-of-states mass lighter.", "The remaining notes are on the crystal's structure and ground state.", "Without spin–orbit coupling, a narrow gap in r²SCAN+rVV10 of a compound of Sb, Te, Hg or Tl can be too wide as well as too narrow."], "values": {"electron_mass_mₑ": 0.13, "electron_masses_by_direction_mₑ": {"in the ab plane": 0.12, "along c": 0.15}, "electron_density_of_states_mass_mₑ": 0.12, "effective_density_of_conduction_states_at_300_K_per_cm3": 1e+18, "conduction_bottom_at": "Γ", "distance_to_the_next_conduction_band_eV": 2.62, "hole_mass_mₑ": 0.85, "hole_masses_by_direction_mₑ": {"in the ab plane": 0.77, "along c": 1.1}, "hole_density_of_states_mass_mₑ": 1.6, "effective_density_of_valence_states_at_300_K_per_cm3": 4.8e+19, "valence_top_at": "Γ", "distance_to_the_next_valence_band_eV": 0.0}, "structure": {"cell": {"a": 4.298, "c": 5.941}, "sites": [["Mg", "1a", 0, 0, 0], ["Hg", "1c", 0.5, 0.5, 0.5], ["Se", "2g", 0, 0.5, 0.2355]], "relaxed_in": "r²SCAN+rVV10", "starting_structure": "a guess, made by putting other elements into a structure that a learned potential had relaxed, and scaling its cell"}, "ground_state": {"method": "r²SCAN+rVV10", "program": "dft", "energy_above_hull_meV_per_atom": 37, "magnetic_order": "none"}, "notes_on_the_results": {"notes": ["Two bands meet at the valence top, to within 5 meV."]}, "run_times": {"this_property": ["r²SCAN+rVV10 single point with band energies, 6 runs (4 atoms, 96 k-points): from 12 s (bands at 60 k-points) to 15 s (bands at 320 k-points) on 4 vCPUs (AMD EPYC), summing to 83 s.", "BoltzTraP2, band interpolation and Boltzmann transport (4 atoms, 4 bands, 639 irreducible k-points): 24 s on 4 vCPUs (AMD EPYC).", "Together these used 7.1 vCPU-minutes."]}}